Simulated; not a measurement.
{"formula": "Ba2CeBiO6", "space_group": "R-3", "property": "magnetic ground state among collinear orders", "method": {"name": "r²SCAN", "program": "dft", "known_error": "On compounds of Ce, Yb and the actinides in our tests, it told rightly whether a magnet has a net moment or is an antiferromagnet in 29 of 41, and gave moments to 30 of 43 that have no magnetic order. Its competing phases and elements may have used any of our builds. Put on one zero, their energies agreed within 0.13 meV per atom in nine of ten, but about one magnetic run in fifty ended in another state."}, "notes": ["The values leave out spin–orbit coupling.", "r²SCAN leaves the 4f electron of trivalent Ce at the Fermi level, which can make an insulator a metal. A partly filled 4f shell has several states in r²SCAN, and a calculation can end in one that is up to 0.1 eV per atom above the lowest.", "This is the lowest state found from five collinear starts."], "caution": "Some of these results are doubtful; see the notes after them.", "values": {"magnetic_order": "none", "kind_of_order_is_decided_in_this_method": true, "net_moment_μB_per_formula_unit": 0.0}, "structure": {"cell": {"a": 6.236, "c": 15.062}, "sites": [["Ba", "6c", 0, 0, 0.2506], ["Ce", "3a", 0, 0, 0], ["Bi", "3b", 0, 0, 0.5], ["O", "18f", 0.0006, 0.4367, 0.2502]], "relaxed_in": "r²SCAN", "starting_structure": "a guess, made by putting other elements into another crystal's structure, and relaxing or resizing it with learned potentials"}, "ground_state": {"method": "r²SCAN", "program": "dft", "energy_above_hull_meV_per_atom": 32}, "notes_on_the_results": {"notes": ["By the formula's charges, its Bi has a partly filled s shell, so in the real crystal those ions may split into two valences and open a gap. In our tests BaBiO₃, SrBiO₃ and BiO₂ were metals with one Bi site, but had gaps in lower forms with two."]}}